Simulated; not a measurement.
{"subject": "Diffusion of Al along the Σ9 (221)[1-10] symmetric tilt boundary of Rh (fcc)", "series": ["Solutes and the host's own atoms diffusing along the Σ9 (221)[1-10] symmetric tilt boundary of Rh (fcc), in which the moving element changes", "Diffusion of Al along grain boundaries of Rh (fcc), in which the boundary changes", "Diffusion of Al along the Σ9 (221)[1-10] symmetric tilt boundary of metals, in which the host changes"], "method": "Plane-wave PAW r²SCAN, at a cutoff of 450 eV, with no spin–orbit coupling, zero-point energy, tunnelling or entropy. The periodic cell has 152 sites and one defect, 9.7 Å from its images. Its size is fixed, as are the atoms at its second boundary, 12.3 Å away. The perfect crystal's cell has 108 sites, and meshes that are about as dense. A learned potential proposed the defect's forms and the hops between them, some of several atoms at once, within about 4.5 Å of the boundary. An optimiser of ours then relaxed on r²SCAN's forces the forms that might be lowest, and the forms and saddles of the lowest routes, aiming at 0.03 eV/Å, on 4 k-points and with a Gaussian smearing of 0.25 eV. Those runs had no spin. Hops in which atoms pass from site to site in a ring round the cell were left out. Each relaxed hop was traced from end to end, in steps that move no atom by more than about 1 Å, so a short one may have no points but its ends and its top. No frequencies were calculated. Each energy is a single point on 28 k-points, with a search for lower electronic states, extrapolated from a smearing of 0.15 eV. There the program solves a few k-points and interpolates to the rest, and the search's trials take a coarser mesh. The other methods are such single points on r²SCAN's deciding structures, on 28 k-points, scaled to their own volume of Rh: PBEsol (360 eV, lengths × 0.9943) and RPBE (360 eV, lengths × 1.0142). Lengths, charges and moments are r²SCAN's. A route is a chain of hops that carries Al on without end, at least partly along the named direction, and its migration barrier is its highest point over that defect's lowest form. A guest and its vacancy or extra atom travel together, within about half the cell's width, so routes on which they part are left out. Each activation energy counts from the lowest state in its own cell, so where the boundary binds the mover it can have a higher one than the crystal and still carry more. An activation energy adds the cost of forming that defect from the lowest state of Al in the same cell, with the host's atoms taken from or given to the perfect crystal.", "known_errors": "In random cases without a gap, a second search, twice as hard and on another potential, changed the easiest direction's value by 0.03 eV on average (2% of the mean value), and by over 0.1 eV in 4 of 32, and the other direction's by 0.02 eV on average (1% of the mean value), and by over 0.1 eV in 3 of 32. In tests, mostly of metals' grain boundaries, a new search in a cell of about twice the area changed the easiest direction's value by 0.15 eV on average (8% of the mean value), and by over 0.1 eV in 7 of 12, and the other direction's by 0.13 eV on average (6% of the mean value), and by over 0.1 eV in 3 of 11. One ordered boundary or interface at 0 K isn't a real one, which is more disordered and has many routes.", "lab_check": "This sort missed its lab check, of activation energies in metals. Differences between guests in one metal were off by 0.41 eV, or 148% of their measured size. Differences between metals' self-diffusion were off by 0.50 eV, or 54% of their measured size. Most guests' measurements are of the triple product, which includes segregation, and were compared with the route's top over the guest in the perfect crystal. The median of three of our higher-energy boundaries stood for a polycrystal. Each was taken in its easiest direction, though a real polycrystal needs the harder ones too.", "clean_boundary": {"method": "r²SCAN", "crystal": "fcc", "sigma": 9, "disorientation_deg": 38.94, "energy_J_m2": 1.179, "excess_volume_A": 0.27, "work_of_separation_J_m2": 3.84, "roomiest_hole_radius_A": 2.08, "roomiest_hole_radius_in_the_bulk_A": 1.9, "repeat_in_coincidence_cells": 1, "found_by": "A search of 1,850 trials on interatomic potentials, ranked by the learned PET-MAD, varied the grains' slide, the boundary's number of atoms and its repeat, at the crystal's composition. r²SCAN relaxed the lowest candidates, and this is the lowest of those that ended soundly, or the simplest that ties with it."}, "in_the_perfect_crystal": [{"defect": "Al on a site", "searched": {"PET-MAD": {"starts": 5, "forms": 1}, "r²SCAN": {"forms": 1}}, "forms": [{"form": "A", "Al": {"neighbours_A": {"Rh": [2.68, 2.68, 2.68, 2.68, 2.68, 2.68, 2.68, 2.68, 2.68, 2.68, 2.68, 2.68]}, "next_atom_beyond_those_A": 3.79, "Voronoi_volume_A3": 13.6, "from_the_nearest_Rh_site_A": 0.0, "Bader_charge_e": 2.12}, "over_the_lowest_form_eV": {"r²SCAN": 0.0}}], "lowest_form_over_the_lowest_state_of_Al_here_eV": {"r²SCAN": 0.0, "PBEsol": 0.0, "RPBE": 0.0}}, {"defect": "Al in place of Rh, with one Rh vacancy", "searched": {"PET-MAD": {"starts": 20, "forms": 4, "paths": 9}, "r²SCAN": {"forms": 3, "paths": 2}}, "forms": [{"form": "A", "Al": {"neighbours_A": {"Rh": [2.66, 2.66, 2.66, 2.66, 2.68, 2.68, 2.68, 2.69, 2.69, 2.7, 2.7, 2.74]}, "next_atom_beyond_those_A": 3.76, "Voronoi_volume_A3": 13.7, "from_the_nearest_Rh_site_A": 0.05, "Bader_charge_e": 2.12}, "emptiest_Rh_site_before_it_was_emptied": {"neighbours_A": {"Rh": [2.69, 2.69, 2.69, 2.69, 2.69, 2.69, 2.69, 2.69, 2.69, 2.69, 2.69, 2.69]}, "next_atom_beyond_those_A": 3.8, "Voronoi_volume_A3": 13.7}, "nearest_atom_to_that_site_now_A": 2.64, "Al_to_that_A": 5.33, "over_the_lowest_form_eV": {"r²SCAN": 0.0}}, {"form": "B", "Al": {"neighbours_A": {"Rh": [2.63, 2.63, 2.63, 2.64, 2.67, 2.67, 2.71, 2.71, 2.71, 2.71, 2.74]}, "next_atom_beyond_those_A": 3.72, "Voronoi_volume_A3": 14.6, "from_the_nearest_Rh_site_A": 0.06, "Bader_charge_e": 2.07}, "emptiest_Rh_site_before_it_was_emptied": {"neighbours_A": {"Rh": [2.69, 2.69, 2.69, 2.69, 2.69, 2.69, 2.69, 2.69, 2.69, 2.69, 2.69, 2.69]}, "next_atom_beyond_those_A": 3.8, "Voronoi_volume_A3": 13.7}, "nearest_atom_to_that_site_now_A": 2.62, "Al_to_that_A": 2.62, "over_the_lowest_form_eV": {"r²SCAN": 0.07}}], "lowest_form_over_the_lowest_state_of_Al_here_eV": {"r²SCAN": 1.77, "PBEsol": 2.0, "RPBE": 1.66}, "main_hops": [{"hop": 1, "between_forms": ["B", "B"], "atoms_that_move_A": [["Al", 2.56]], "Al_at_the_top": {"neighbours_A": {"Rh": [2.4, 2.4, 2.4, 2.4]}, "next_atom_beyond_those_A": 2.94, "Voronoi_volume_A3": 16.8, "Bader_charge_e": 2.07}, "top_over_its_two_ends_eV": {"r²SCAN": [0.75, 0.75]}, "top_over_the_lowest_form_eV": {"r²SCAN": 0.82}}, {"hop": 2, "between_forms": ["B", "B"], "atoms_that_move_A": [["Rh", 2.62]], "Rh_at_the_top": {"neighbours_A": {"Al": [2.39], "Rh": [2.44, 2.48, 2.57, 2.79, 2.8, 3.04, 3.04]}, "next_atom_beyond_those_A": 3.39, "Voronoi_volume_A3": 17.2, "Bader_charge_e": -0.33}, "top_over_its_two_ends_eV": {"r²SCAN": [1.63, 1.63]}, "top_over_the_lowest_form_eV": {"r²SCAN": 1.7}}], "lowest_route_in_any_direction": {"hops_in_a_repeat": 4, "repeat_A": 2.69, "highest_hop": 2, "migration_barrier_eV": {"r²SCAN": 1.7, "PBEsol": 1.81, "RPBE": 1.55}}}, {"defect": "Al as an interstitial, or on a site beside an interstitial Rh atom", "not_calculated": "The learned potential put this defect's forms, and any routes that it found, over 1 eV above another's."}], "at_the_boundary": [{"defect": "Al on a site", "searched": {"PET-MAD": {"starts": 23, "forms": 7}, "r²SCAN": {"forms": 5}}, "forms": [{"form": "A", "Al": {"height_A": 3.55, "neighbours_A": {"Rh": [2.63, 2.66, 2.66, 2.67, 2.67, 2.67, 2.68, 2.69, 2.69, 2.73, 2.74, 2.74]}, "next_atom_beyond_those_A": 3.73, "Voronoi_volume_A3": 13.7, "from_the_nearest_Rh_site_A": 0.07, "Bader_charge_e": 2.12}, "over_the_lowest_form_eV": {"r²SCAN": 0.0}}], "lowest_form_over_the_lowest_state_of_Al_here_eV": {"r²SCAN": 0.0, "PBEsol": 0.0, "RPBE": 0.0}}, {"defect": "Al in place of Rh, with one Rh vacancy", "searched": {"PET-MAD": {"starts": 176, "forms": 147, "paths": 243}, "r²SCAN": {"forms": 17, "paths": 13, "further_tops_looked_at": 11}}, "forms": [{"form": "A", "Al": {"height_A": 0.46, "neighbours_A": {"Rh": [2.56, 2.56, 2.61, 2.61, 2.68, 2.68, 2.7, 2.71, 2.71]}, "next_atom_beyond_those_A": 3.54, "Voronoi_volume_A3": 16.8, "from_the_nearest_Rh_site_A": 0.19, "Bader_charge_e": 2.0}, "emptiest_Rh_site_before_it_was_emptied": {"height_A": 1.1, "neighbours_A": {"Rh": [2.49, 2.6, 2.6, 2.67, 2.67, 2.69, 2.69, 2.69, 2.76, 2.76]}, "next_atom_beyond_those_A": 3.26, "Voronoi_volume_A3": 14.9}, "nearest_atom_to_that_site_now_A": 2.31, "Al_to_that_A": 2.31, "over_the_lowest_form_eV": {"r²SCAN": 0.0}}, {"form": "B", "Al": {"height_A": 0.09, "neighbours_A": {"Rh": [2.73, 2.73, 2.73, 2.73, 2.8, 2.84, 2.85, 2.88, 2.88, 3.11, 3.11]}, "next_atom_beyond_those_A": 3.48, "Voronoi_volume_A3": 17.8, "from_the_nearest_Rh_site_A": 1.1, "Bader_charge_e": 1.75}, "emptiest_Rh_site_before_it_was_emptied": {"height_A": 0.55, "neighbours_A": {"Rh": [2.49, 2.6, 2.6, 2.62, 2.64, 2.64, 2.65, 2.65, 2.69, 2.69]}, "next_atom_beyond_those_A": 3.67, "Voronoi_volume_A3": 14.1}, "nearest_atom_to_that_site_now_A": 1.57, "Al_to_that_A": 1.57, "over_the_lowest_form_eV": {"r²SCAN": 0.09}}, {"form": "C", "Al": {"height_A": 1.01, "neighbours_A": {"Rh": [2.52, 2.57, 2.58, 2.68, 2.71, 2.72, 2.72, 2.72, 2.73, 2.76]}, "next_atom_beyond_those_A": 3.2, "Voronoi_volume_A3": 15.0, "from_the_nearest_Rh_site_A": 0.09, "Bader_charge_e": 2.05}, "emptiest_Rh_site_before_it_was_emptied": {"height_A": 1.1, "neighbours_A": {"Rh": [2.49, 2.6, 2.6, 2.67, 2.67, 2.69, 2.69, 2.69, 2.76, 2.76]}, "next_atom_beyond_those_A": 3.26, "Voronoi_volume_A3": 14.9}, "nearest_atom_to_that_site_now_A": 2.36, "Al_to_that_A": 4.75, "over_the_lowest_form_eV": {"r²SCAN": 0.22}}, {"form": "D", "Al": {"height_A": 0.55, "neighbours_A": {"Rh": [2.46, 2.53, 2.56, 2.57, 2.59, 2.62, 2.62, 2.63, 2.71, 2.71]}, "next_atom_beyond_those_A": 3.67, "Voronoi_volume_A3": 13.5, "from_the_nearest_Rh_site_A": 0.01, "Bader_charge_e": 2.08}, "emptiest_Rh_site_before_it_was_emptied": {"height_A": 1.1, "neighbours_A": {"Rh": [2.49, 2.6, 2.6, 2.67, 2.67, 2.69, 2.69, 2.69, 2.76, 2.76]}, "next_atom_beyond_those_A": 3.26, "Voronoi_volume_A3": 14.9}, "nearest_atom_to_that_site_now_A": 2.34, "Al_to_that_A": 3.68, "over_the_lowest_form_eV": {"r²SCAN": 0.24}}, {"form": "E", "Al": {"height_A": 0.54, "neighbours_A": {"Rh": [2.49, 2.56, 2.56, 2.58, 2.58, 2.59, 2.6, 2.62, 2.73, 2.78]}, "next_atom_beyond_those_A": 3.64, "Voronoi_volume_A3": 13.6, "from_the_nearest_Rh_site_A": 0.02, "Bader_charge_e": 2.07}, "emptiest_Rh_site_before_it_was_emptied": {"height_A": 0.55, "neighbours_A": {"Rh": [2.49, 2.6, 2.6, 2.62, 2.64, 2.64, 2.65, 2.65, 2.69, 2.69]}, "next_atom_beyond_those_A": 3.67, "Voronoi_volume_A3": 14.1}, "nearest_atom_to_that_site_now_A": 1.69, "Al_to_that_A": 4.4, "host_atoms_well_off_their_sites": 1, "over_the_lowest_form_eV": {"r²SCAN": 0.27}}, {"form": "F", "Al": {"height_A": 1.14, "neighbours_A": {"Rh": [2.46, 2.51, 2.59, 2.61, 2.61, 2.66, 2.75, 2.75, 2.79, 2.79]}, "next_atom_beyond_those_A": 3.35, "Voronoi_volume_A3": 14.6, "from_the_nearest_Rh_site_A": 0.08, "Bader_charge_e": 2.06}, "emptiest_Rh_site_before_it_was_emptied": {"height_A": 0.55, "neighbours_A": {"Rh": [2.49, 2.6, 2.6, 2.62, 2.64, 2.64, 2.65, 2.65, 2.69, 2.69]}, "next_atom_beyond_those_A": 3.67, "Voronoi_volume_A3": 14.1}, "nearest_atom_to_that_site_now_A": 1.71, "Al_to_that_A": 3.64, "host_atoms_well_off_their_sites": 1, "over_the_lowest_form_eV": {"r²SCAN": 0.3}}], "lowest_form_over_the_lowest_state_of_Al_here_eV": {"r²SCAN": 1.28, "PBEsol": 1.35, "RPBE": 1.16}, "main_hops": [{"hop": 1, "between_forms": ["B", "C"], "atoms_that_move_A": [["Rh", 2.34], ["Al", 1.02]], "Al_at_the_top": {"height_A": 0.14, "neighbours_A": {"Rh": [2.67, 2.69, 2.69, 2.74, 2.76, 2.81, 2.81, 2.82, 2.85, 2.86]}, "next_atom_beyond_those_A": 3.19, "Voronoi_volume_A3": 16.4, "Bader_charge_e": 1.86}, "top_over_its_two_ends_eV": {"r²SCAN": [0.73, 0.6]}, "top_over_the_lowest_form_eV": {"r²SCAN": 0.82}}, {"hop": 2, "between_forms": ["C", "F"], "atoms_that_move_A": [["Rh", 2.35], ["Rh", 0.92]], "Rh_at_the_top": {"height_A": 0.36, "neighbours_A": {"Rh": [2.39, 2.49, 2.53, 2.62, 2.63, 2.63]}, "next_atom_beyond_those_A": 3.0, "Voronoi_volume_A3": 16.4, "Bader_charge_e": 0.02}, "top_over_its_two_ends_eV": {"r²SCAN": [0.7, 0.62]}, "top_over_the_lowest_form_eV": {"r²SCAN": 0.92}}, {"hop": 3, "between_forms": ["one that isn't listed", "one that isn't listed"], "atoms_that_move_A": [["Rh", 2.4], ["Rh", 0.91]], "Rh_at_the_top": {"height_A": 0.44, "neighbours_A": {"Rh": [2.45, 2.49, 2.6, 2.67, 2.74, 2.93], "Al": [2.51]}, "next_atom_beyond_those_A": 3.16, "Voronoi_volume_A3": 16.6, "Bader_charge_e": -0.27}, "top_over_the_lowest_form_eV": {"r²SCAN": 0.93}}, {"hop": 4, "between_forms": ["one that isn't listed", "one that isn't listed"], "atoms_that_move_A": [["Rh", 2.41], ["Rh", 0.97]], "Rh_at_the_top": {"height_A": 0.42, "neighbours_A": {"Al": [2.4], "Rh": [2.54, 2.57, 2.61, 2.63, 2.64, 2.86, 3.04]}, "next_atom_beyond_those_A": 3.22, "Voronoi_volume_A3": 16.4, "Bader_charge_e": -0.36}, "top_over_the_lowest_form_eV": {"r²SCAN": 0.93}}, {"hop": 5, "between_forms": ["D", "E"], "atoms_that_move_A": [["Rh", 2.41], ["Rh", 0.95]], "Rh_at_the_top": {"height_A": 0.37, "neighbours_A": {"Rh": [2.41, 2.49, 2.54, 2.61, 2.63, 2.64]}, "next_atom_beyond_those_A": 3.05, "Voronoi_volume_A3": 16.3, "Bader_charge_e": 0.02}, "top_over_its_two_ends_eV": {"r²SCAN": [0.76, 0.72]}, "top_over_the_lowest_form_eV": {"r²SCAN": 0.99}}], "lowest_route_along_[1-10]": {"hops_in_a_repeat": 7, "repeat_A": {"[1-10]": 2.69, "[11-4]": 0.0}, "highest_hop": 2, "migration_barrier_eV": {"r²SCAN": 0.92, "PBEsol": 0.94, "RPBE": 0.8}}, "lowest_route_along_[11-4]": {"hops_in_a_repeat": 20, "repeat_A": {"[1-10]": 2.69, "[11-4]": 8.06}, "highest_hop": 5, "migration_barrier_eV": {"r²SCAN": 0.99, "PBEsol": 1.03, "RPBE": 0.87}}}, {"defect": "Al as an interstitial, or on a site beside an interstitial Rh atom", "searched": {"PET-MAD": {"starts": 145, "forms": 24, "paths": 238}, "r²SCAN": {"forms": 4, "paths": 5, "further_tops_looked_at": 1}}, "forms": [{"form": "A", "Al": {"height_A": 0.47, "neighbours_A": {"Rh": [2.27, 2.33, 2.33, 2.38, 2.46, 2.46, 2.52, 2.52]}, "next_atom_beyond_those_A": 3.35, "Voronoi_volume_A3": 12.0, "from_the_nearest_Rh_site_A": 2.01, "Bader_charge_e": 2.21}, "over_the_lowest_form_eV": {"r²SCAN": 0.0}}, {"form": "B", "Al": {"height_A": 0.56, "neighbours_A": {"Rh": [2.46, 2.53, 2.61, 2.62, 2.63, 2.64, 2.64, 2.64, 2.65, 2.76]}, "next_atom_beyond_those_A": 3.56, "Voronoi_volume_A3": 13.8, "from_the_nearest_Rh_site_A": 0.03, "Bader_charge_e": 2.07}, "Rh_atom_farthest_off_a_site": {"height_A": 0.35, "neighbours_A": {"Rh": [2.36, 2.36, 2.39, 2.43, 2.52, 2.52, 2.57, 2.57]}, "next_atom_beyond_those_A": 3.36, "Voronoi_volume_A3": 12.8, "from_the_nearest_Rh_site_A": 2.0}, "Al_to_that_A": 4.55, "host_atoms_well_off_their_sites": 1, "over_the_lowest_form_eV": {"r²SCAN": 1.16}}, {"form": "C", "Al": {"height_A": 0.53, "neighbours_A": {"Rh": [2.49, 2.51, 2.54, 2.59, 2.61, 2.64, 2.65, 2.67, 2.69, 2.81, 2.93]}, "next_atom_beyond_those_A": 3.67, "Voronoi_volume_A3": 13.7, "from_the_nearest_Rh_site_A": 0.13, "Bader_charge_e": 2.09}, "Rh_atom_farthest_off_a_site": {"height_A": 0.38, "neighbours_A": {"Rh": [2.32, 2.36, 2.39, 2.48, 2.52, 2.54, 2.59], "Al": [2.51]}, "next_atom_beyond_those_A": 3.27, "Voronoi_volume_A3": 12.7, "from_the_nearest_Rh_site_A": 1.93}, "Al_to_that_A": 2.51, "host_atoms_well_off_their_sites": 1, "over_the_lowest_form_eV": {"r²SCAN": 1.17}}, {"form": "D", "Al": {"height_A": 0.63, "neighbours_A": {"Rh": [2.4, 2.41, 2.47, 2.47, 2.7, 2.7, 2.73, 2.85, 2.86]}, "next_atom_beyond_those_A": 3.16, "Voronoi_volume_A3": 14.2, "from_the_nearest_Rh_site_A": 0.36, "Bader_charge_e": 2.06}, "Rh_atom_farthest_off_a_site": {"height_A": 0.33, "neighbours_A": {"Rh": [2.36, 2.36, 2.41, 2.52, 2.52, 2.58, 2.59], "Al": [2.4]}, "next_atom_beyond_those_A": 3.33, "Voronoi_volume_A3": 12.8, "from_the_nearest_Rh_site_A": 1.98}, "Al_to_that_A": 2.4, "host_atoms_well_off_their_sites": 1, "over_the_lowest_form_eV": {"r²SCAN": 1.25}}], "lowest_form_over_the_lowest_state_of_Al_here_eV": {"r²SCAN": 0.92, "PBEsol": 1.01, "RPBE": 0.85}, "main_hops": [{"hop": 1, "between_forms": ["A", "A"], "atoms_that_move_A": [["Al", 2.68]], "Al_at_the_top": {"height_A": 0.73, "neighbours_A": {"Rh": [2.22, 2.22, 2.33, 2.39, 2.39, 2.65, 2.66]}, "next_atom_beyond_those_A": 3.19, "Voronoi_volume_A3": 12.8, "Bader_charge_e": 2.19}, "top_over_its_two_ends_eV": {"r²SCAN": [0.76, 0.76]}, "top_over_the_lowest_form_eV": {"r²SCAN": 0.76}}, {"hop": 2, "between_forms": ["A", "C"], "atoms_that_move_A": [["Rh", 2.23], ["Al", 2.1]], "Al_at_the_top": {"height_A": 0.06, "neighbours_A": {"Rh": [2.32, 2.4, 2.4, 2.41, 2.42]}, "next_atom_beyond_those_A": 2.68, "Voronoi_volume_A3": 13.9, "Bader_charge_e": 2.11}, "top_over_its_two_ends_eV": {"r²SCAN": [1.81, 0.64]}, "top_over_the_lowest_form_eV": {"r²SCAN": 1.81}}, {"hop": 3, "between_forms": ["D", "B"], "atoms_that_move_A": [["Rh", 2.37], ["Rh", 2.27], ["Rh", 2.01]], "Rh_at_the_top": {"height_A": 1.63, "neighbours_A": {"Rh": [2.41, 2.45, 2.45, 2.47, 2.58, 2.64, 2.65, 2.79], "Al": [2.94]}, "next_atom_beyond_those_A": 3.24, "Voronoi_volume_A3": 14.0, "Bader_charge_e": -0.02}, "top_over_its_two_ends_eV": {"r²SCAN": [0.89, 0.98]}, "top_over_the_lowest_form_eV": {"r²SCAN": 2.14}}], "lowest_route_along_[1-10]": {"hops_in_a_repeat": 1, "repeat_A": {"[1-10]": 2.69, "[11-4]": 0.0}, "highest_hop": 1, "migration_barrier_eV": {"r²SCAN": 0.76, "PBEsol": 0.77, "RPBE": 0.68}}, "lowest_route_along_[11-4]": {"hops_in_a_repeat": 8, "repeat_A": {"[1-10]": 2.69, "[11-4]": 8.06}, "highest_hop": 3, "migration_barrier_eV": {"r²SCAN": 2.14, "PBEsol": 2.23, "RPBE": 1.93}}}], "result": {"in the perfect crystal": {"carried_in_r²SCAN_by": "Al in place of Rh, with one Rh vacancy", "activation_energy_eV": {"r²SCAN": 3.47, "PBEsol": 3.81, "RPBE": 3.21}}, "along [1-10]": {"carried_in_r²SCAN_by": "Al as an interstitial, or on a site beside an interstitial Rh atom", "activation_energy_eV": {"r²SCAN": 1.69, "PBEsol": 1.79, "RPBE": 1.54}}, "along [11-4]": {"carried_in_r²SCAN_by": "Al in place of Rh, with one Rh vacancy", "activation_energy_eV": {"r²SCAN": 2.27, "PBEsol": 2.38, "RPBE": 2.04}}, "segregation_energy_eV_negative_if_bound": {"r²SCAN": -0.09, "PBEsol": -0.08, "RPBE": -0.07}, "easiest_top_over_the_lowest_state_in_the_perfect_crystal_eV": {"r²SCAN": 1.6, "PBEsol": 1.7, "RPBE": 1.46}, "easiest_direction_less_the_perfect_crystal_eV": {"r²SCAN": -1.78, "PBEsol": -2.02, "RPBE": -1.67}, "agreement": "The methods agree on the sign. In r²SCAN, PBEsol and RPBE the activation energy is lower along the boundary. They span 0.35 eV, or 17% of the largest.", "with_the_segregation_energy_counted": {"about": "That difference plus the segregation energy is the change in the activation energy of the flux of Al, while it's dilute and in equilibrium with the perfect crystal. A strongly bound one soon fills its sites, and then gains less.", "easiest_direction_less_the_perfect_crystal_eV": {"r²SCAN": -1.87, "PBEsol": -2.11, "RPBE": -1.74}, "agreement": "The methods agree on the sign. In r²SCAN, PBEsol and RPBE that flux has a lower activation energy along the boundary. They span 0.37 eV, or 18% of the largest."}, "log10_rates": {"about": "The common logarithm of (kT/h) exp(−E/kT), per second, with that activation energy as E. The prefactor is assumed, and entropies and correlation are left out, so it may be off by a few powers of ten.", "at_100_C": {"easiest direction": {"r²SCAN": -9.9, "PBEsol": -11.3, "RPBE": -7.9, "spread": 3.4}, "perfect crystal": {"r²SCAN": -34.0, "PBEsol": -38.6, "RPBE": -30.5, "spread": 8.1}}, "at_400_C": {"easiest direction": {"r²SCAN": 0.5, "PBEsol": -0.3, "RPBE": 1.6, "spread": 1.9}, "perfect crystal": {"r²SCAN": -12.8, "PBEsol": -15.4, "RPBE": -10.9, "spread": 4.5}}}}, "structures": {"of": "Al as an interstitial, or on a site beside an interstitial Rh atom, at the boundary, relaxed in r²SCAN", "cell_A": [[5.3749, 8.0623, 0.0], [-5.3749, 8.0623, 0.0], [0.0, 0.0, 24.6096]], "boundary_at_z_A": 12.3, "symbols": "Rh Rh Rh Rh Rh Rh Rh Rh Rh Rh Rh Rh Rh Rh Rh Rh Rh Rh Rh Rh Rh Rh Rh Rh Rh Rh Rh Rh Rh Rh Rh Rh Rh Rh Rh Rh Rh Rh Rh Rh Rh Rh Rh Rh Rh Rh Rh Rh Rh Rh Rh Rh Rh Rh Rh Rh Rh Rh Rh Rh Rh Rh Rh Rh Rh Rh Rh Rh Rh Rh Rh Rh Rh Rh Rh Rh Rh Rh Rh Rh Rh Rh Rh Rh Rh Rh Rh Rh Rh Rh Rh Rh Rh Rh Rh Rh Rh Rh Rh Rh Rh Rh Rh Rh Rh Rh Rh Rh Rh Rh Rh Rh Rh Rh Rh Rh Rh Rh Rh Rh Rh Rh Rh Rh Rh Rh Rh Rh Rh Rh Rh Rh Rh Rh Rh Rh Rh Rh Rh Rh Rh Rh Rh Rh Rh Rh Rh Rh Rh Rh Rh Rh Al", "lowest_form_A": [[-2.02, 10.11, 0.55], [-0.67, 12.27, 1.1], [-2.02, 14.61, 1.68], [-0.67, 10.58, 22.92], [-2.02, 8.24, 23.51], [-0.67, 14.14, 24.06], [0.67, 2.05, 0.55], [2.02, 4.21, 1.1], [0.67, 6.54, 1.68], [2.02, 2.51, 22.92], [0.67, 0.18, 23.51], [2.02, 6.08, 24.06], [0.67, 10.11, 0.55], [2.02, 12.27, 1.1], [0.67, 14.61, 1.68], [2.02, 10.58, 22.92], [0.67, 8.24, 23.51], [2.02, 14.14, 24.06], [3.36, 10.11, 0.55], [4.7, 12.27, 1.1], [3.36, 14.61, 1.68], [4.7, 10.58, 22.92], [3.36, 8.24, 23.51], [4.7, 14.14, 24.06], [-0.67, 8.72, 2.34], [-2.02, 10.98, 2.99], [-0.67, 13.23, 3.59], [-2.02, 15.45, 4.23], [-0.67, 9.61, 4.84], [-2.02, 11.89, 5.48], [-0.67, 14.11, 6.12], [-2.01, 8.26, 6.74], [-0.67, 10.48, 7.28], [-2.02, 12.77, 8.0], [-0.67, 15.01, 8.64], [-2.02, 9.15, 9.25], [-2.04, 13.7, 10.52], [-0.67, 15.98, 11.15], [-2.04, 10.0, 11.77], [-0.67, 14.25, 12.9], [-2.14, 11.84, 13.62], [-0.68, 9.58, 14.02], [-2.03, 15.45, 14.72], [-0.67, 13.2, 15.38], [-2.01, 10.94, 16.01], [-0.67, 8.72, 16.58], [-2.02, 14.56, 17.24], [-0.68, 12.29, 17.87], [-2.02, 10.07, 18.5], [-0.67, 15.92, 19.11], [-2.02, 13.66, 19.73], [-0.68, 11.42, 20.39], [-2.02, 9.2, 21.02], [-0.67, 15.01, 21.61], [-2.02, 12.76, 22.26], [2.01, 0.67, 2.35], [0.67, 2.92, 3.0], [2.01, 5.16, 3.59], [0.67, 7.38, 4.22], [2.02, 1.57, 4.88], [0.67, 3.82, 5.5], [2.01, 6.04, 6.12], [0.67, 0.21, 6.76], [2.02, 2.46, 7.38], [0.67, 4.7, 8.04], [2.0, 6.94, 8.63], [0.68, 1.12, 9.27], [2.02, 3.36, 9.92], [0.68, 5.54, 10.62], [2.02, 7.85, 11.16], [0.68, 1.99, 11.76], [2.02, 6.01, 12.87], [0.65, 3.86, 13.42], [2.01, 1.49, 14.01], [0.67, 7.39, 14.69], [2.0, 5.17, 15.38], [0.67, 2.89, 15.93], [2.02, 0.67, 16.59], [0.66, 6.5, 17.25], [2.01, 4.23, 17.86], [0.67, 2.02, 18.48], [2.02, 7.86, 19.12], [0.67, 5.6, 19.73], [2.01, 3.36, 20.39], [0.67, 1.14, 21.01], [2.01, 6.95, 21.61], [0.67, 4.7, 22.26], [2.02, 8.73, 2.35], [0.67, 10.98, 2.99], [2.02, 13.23, 3.59], [0.67, 15.45, 4.23], [2.01, 9.63, 4.88], [0.67, 11.89, 5.48], [2.02, 14.11, 6.12], [0.67, 8.26, 6.74], [2.02, 10.52, 7.38], [0.68, 12.77, 8.0], [2.03, 15.0, 8.63], [0.68, 9.15, 9.25], [2.01, 11.42, 9.92], [0.69, 13.7, 10.52], [2.01, 15.91, 11.16], [0.69, 10.0, 11.77], [2.0, 14.07, 12.87], [0.79, 11.84, 13.62], [2.01, 9.56, 14.01], [0.68, 15.45, 14.72], [2.03, 13.23, 15.38], [0.67, 10.94, 16.01], [2.01, 8.73, 16.59], [0.67, 14.56, 17.24], [2.02, 12.3, 17.86], [0.67, 10.07, 18.5], [2.02, 15.92, 19.12], [0.67, 13.66, 19.73], [2.02, 11.42, 20.39], [0.67, 9.2, 21.02], [2.01, 15.01, 21.61], [0.67, 12.76, 22.26], [4.7, 8.73, 2.36], [3.36, 10.98, 3.0], [4.7, 13.22, 3.6], [3.36, 15.45, 4.22], [4.7, 9.63, 4.89], [3.36, 11.88, 5.5], [4.7, 14.1, 6.13], [3.36, 8.27, 6.76], [4.7, 10.52, 7.39], [3.36, 12.76, 8.04], [4.7, 14.98, 8.67], [3.35, 9.18, 9.27], [4.7, 11.43, 9.93], [3.35, 13.6, 10.62], [4.7, 15.93, 11.18], [3.35, 10.05, 11.76], [4.7, 14.08, 12.86], [3.37, 11.93, 13.42], [4.7, 9.57, 14.0], [3.36, 15.45, 14.69], [4.7, 13.21, 15.34], [3.36, 10.96, 15.93], [4.7, 8.74, 16.58], [3.37, 14.56, 17.25], [4.7, 12.3, 17.84], [3.36, 10.08, 18.48], [4.7, 15.92, 19.13], [3.36, 13.66, 19.73], [4.7, 11.42, 20.38], [3.36, 9.2, 21.01], [4.7, 15.01, 21.61], [3.36, 12.76, 22.26], [-0.67, 11.34, 9.7], [-0.68, 12.12, 11.83]], "top_of_the_easiest_route_A": [[-2.02, 10.11, 0.55], [-0.67, 12.27, 1.1], [-2.02, 14.61, 1.68], [-0.67, 10.58, 22.92], [-2.02, 8.24, 23.51], [-0.67, 14.14, 24.06], [0.67, 2.05, 0.55], [2.02, 4.21, 1.1], [0.67, 6.54, 1.68], [2.02, 2.51, 22.92], [0.67, 0.18, 23.51], [2.02, 6.08, 24.06], [0.67, 10.11, 0.55], [2.02, 12.27, 1.1], [0.67, 14.61, 1.68], [2.02, 10.58, 22.92], [0.67, 8.24, 23.51], [2.02, 14.14, 24.06], [3.36, 10.11, 0.55], [4.7, 12.27, 1.1], [3.36, 14.61, 1.68], [4.7, 10.58, 22.92], [3.36, 8.24, 23.51], [4.7, 14.14, 24.06], [-0.67, 8.73, 2.34], [-2.02, 10.99, 2.99], [-0.67, 13.24, 3.6], [-2.02, 15.46, 4.22], [-0.68, 9.64, 4.85], [-2.02, 11.9, 5.49], [-0.67, 14.13, 6.11], [-2.02, 8.28, 6.75], [-0.68, 10.52, 7.34], [-2.02, 12.8, 8.01], [-0.62, 15.05, 8.59], [-2.02, 9.17, 9.28], [-2.02, 14.06, 10.42], [-0.64, 16.04, 11.28], [-2.02, 9.85, 11.9], [-0.69, 14.06, 12.86], [-2.02, 11.8, 13.77], [-0.66, 9.54, 14.07], [-2.02, 15.43, 14.68], [-0.66, 13.21, 15.39], [-2.02, 10.88, 16.1], [-0.66, 8.69, 16.6], [-2.02, 14.55, 17.24], [-0.67, 12.28, 17.87], [-2.02, 10.04, 18.53], [-0.67, 15.91, 19.11], [-2.02, 13.65, 19.73], [-0.67, 11.41, 20.39], [-2.02, 9.18, 21.03], [-0.67, 15.01, 21.61], [-2.02, 12.76, 22.26], [2.01, 0.67, 2.34], [0.67, 2.93, 3.0], [2.01, 5.18, 3.6], [0.66, 7.4, 4.22], [2.02, 1.58, 4.86], [0.67, 3.83, 5.49], [2.01, 6.07, 6.11], [0.69, 0.24, 6.73], [2.02, 2.46, 7.34], [0.67, 4.72, 8.02], [1.96, 6.99, 8.59], [0.68, 1.12, 9.27], [1.95, 3.34, 9.8], [0.7, 5.57, 10.59], [1.98, 7.98, 11.28], [0.72, 2.03, 11.76], [2.02, 6.0, 12.86], [0.68, 3.84, 13.46], [1.99, 1.48, 14.06], [0.67, 7.36, 14.7], [2.0, 5.14, 15.39], [0.67, 2.87, 15.95], [2.01, 0.63, 16.6], [0.67, 6.48, 17.25], [2.01, 4.22, 17.87], [0.67, 2.0, 18.48], [2.02, 7.85, 19.11], [0.67, 5.59, 19.73], [2.01, 3.35, 20.39], [0.67, 1.13, 21.02], [2.02, 6.94, 21.6], [0.67, 4.7, 22.26], [2.02, 8.73, 2.35], [0.67, 10.99, 3.0], [2.02, 13.23, 3.6], [0.68, 15.46, 4.22], [2.01, 9.64, 4.88], [0.67, 11.9, 5.49], [2.02, 14.12, 6.13], [0.65, 8.3, 6.73], [2.02, 10.53, 7.38], [0.67, 12.78, 8.02], [2.02, 15.0, 8.66], [0.66, 9.18, 9.27], [2.01, 11.45, 9.93], [0.64, 13.63, 10.59], [1.99, 15.9, 11.15], [0.62, 10.09, 11.76], [2.0, 14.05, 12.85], [0.67, 11.9, 13.46], [2.01, 9.55, 13.97], [0.67, 15.42, 14.7], [2.02, 13.19, 15.35], [0.67, 10.93, 15.95], [2.02, 8.72, 16.57], [0.67, 14.54, 17.25], [2.02, 12.28, 17.85], [0.67, 10.06, 18.48], [2.02, 15.9, 19.13], [0.67, 13.65, 19.73], [2.02, 11.41, 20.38], [0.67, 9.19, 21.02], [2.01, 15.0, 21.61], [0.67, 12.76, 22.26], [4.7, 8.73, 2.35], [3.36, 10.99, 3.0], [4.7, 13.23, 3.6], [3.36, 15.46, 4.22], [4.7, 9.64, 4.88], [3.36, 11.9, 5.5], [4.7, 14.11, 6.13], [3.36, 8.3, 6.75], [4.7, 10.53, 7.38], [3.36, 12.77, 8.04], [4.7, 15.0, 8.66], [3.36, 9.19, 9.3], [4.7, 11.45, 9.93], [3.36, 13.61, 10.61], [4.72, 15.9, 11.15], [3.36, 10.12, 11.75], [4.71, 14.05, 12.85], [3.36, 11.92, 13.44], [4.7, 9.54, 13.97], [3.36, 15.42, 14.69], [4.7, 13.19, 15.35], [3.36, 10.94, 15.93], [4.7, 8.72, 16.57], [3.36, 14.54, 17.24], [4.7, 12.28, 17.85], [3.36, 10.06, 18.47], [4.7, 15.9, 19.13], [3.36, 13.65, 19.73], [4.7, 11.41, 20.38], [3.36, 9.19, 21.01], [4.7, 15.0, 21.62], [3.36, 12.76, 22.26], [-0.61, 11.4, 9.8], [-2.02, 12.16, 11.57]]}, "run_times": ["search for forms and paths on the learned potential PET-MAD, 17 runs (107 to 153 atoms): 3 to 953 s each on 8 vCPUs (AMD EPYC, Intel Xeon).", "search for forms and paths on the learned potential PET-MAD, 2 runs (151 to 153 atoms): 1,233 to 1,853 s each on 16 vCPUs (AMD EPYC).", "force constants on the learned potential PET-MAD, from which DFT's optimiser starts, 16 runs (151 to 153 atoms): 45 to 262 s each on 8 vCPUs (AMD EPYC, Intel Xeon).", "r²SCAN relaxations of forms, paths and saddles in the DFT code, 18 runs (151 to 153 atoms): 12 to 141 s each on one H100.", "r²SCAN single point, with a search for lower electronic states, in the DFT code, 24 runs (107 to 153 atoms): 33 to 79 s each on one H100.", "PBEsol stresses of the perfect crystal, for its lattice, in the DFT code (1 atoms): 6 s on 16 vCPUs (AMD EPYC).", "PBEsol single point, with a search for lower electronic states, in the DFT code, 7 runs (151 to 153 atoms): 24 to 43 s each on one H100.", "RPBE stresses of the perfect crystal, for its lattice, in the DFT code (1 atoms): 5 s on 16 vCPUs (AMD EPYC).", "RPBE single point, with a search for lower electronic states, in the DFT code, 7 runs (151 to 153 atoms): 25 to 32 s each on one H100.", "r²SCAN single point, with a search for lower electronic states, in the DFT code, 2 runs (108 to 152 atoms): 39 to 58 s each on one H200.", "PBEsol single point, with a search for lower electronic states, in the DFT code (152 atoms): 22 s on one H200.", "RPBE single point, with a search for lower electronic states, in the DFT code (152 atoms): 24 s on one H200.", "r²SCAN relaxations of forms, paths and saddles in the DFT code, 5 runs (107 to 108 atoms): 443 to 1,159 s each on 8 vCPUs (Intel Xeon).", "PBEsol single point, with a search for lower electronic states, in the DFT code, 4 runs (107 to 108 atoms): 139 to 449 s each on 8 vCPUs (AMD EPYC, AMD EPYC 9755, Intel Xeon).", "RPBE single point, with a search for lower electronic states, in the DFT code, 4 runs (107 to 108 atoms): 259 to 622 s each on 8 vCPUs (AMD EPYC, Intel Xeon)."]}